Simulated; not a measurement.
{"material": "amorphous Si₂₀Se₅₂S₂₈", "family": "chalcogenide glasses", "design": {"Ge": 0, "As": 0, "Sb": 0, "Si": 20, "Ga": 0, "chalcogens": {"Se": 65, "S": 35}}, "nominal_atomic_percent": {"Si": 20, "Se": 52.0, "S": 28.0}, "method": "One small cell of this glass, which a learned potential quenched from the melt. r²SCAN-D3 in the DFT code relaxed the atoms without spin, in a cell whose volume the potential had set, and HSE06 was run on the result. A gap lies between a cell's highest filled and lowest empty levels at Γ. The gap without tail states leaves about four orbitals per hundred atoms out of each band. The formation energy is from the elements' crystals, with no correction. The quench is many orders of magnitude faster than any real melt's, and the glass has no hydrogen or pores, so a deposited film may be denser or lighter. This composition may crystallise or unmix when it is really melted. In tests r²SCAN-D3 lowered the potential's resting cells by 20 to 75 meV/atom, so the potential's structures are approximate.", "check_against_measurements": "None of these values has been checked against measurements.", "atoms_in_the_cell": {"S": 23, "Se": 42, "Si": 16}, "shows_crystalline_order": false, "formation_energy_ev_per_atom": -0.284, "r2scan_gap_ev": 1.517, "r2scan_gap_without_tail_states_ev": 2.128, "hse06_gap_ev": 2.259, "hse06_gap_without_tail_states_ev": 2.826, "relaxation": {"converged": true, "steps": 23, "energy_change_ev": -2.983, "largest_force_left_ev_per_angstrom": 0.033}, "structure_from_the_learned_potential": {"cubic_cell_side_angstrom": 13.739, "positions_angstrom": {"S": [[12.602, 9.463, 8.982], [3.235, 1.156, 11.86], [10.178, 1.778, 1.056], [7.831, 3.504, 13.022], [11.596, 13.667, 12.234], [13.066, 4.152, 5.257], [6.676, 5.315, 6.664], [1.534, 8.957, 6.778], [1.496, 4.644, 2.076], [4.629, 11.356, 5.4], [0.977, 8.645, 11.667], [6.145, 1.957, 6.552], [9.265, 10.393, 9.564], [9.005, 3.26, 8.284], [13.686, 6.091, 5.119], [4.551, 13.675, 8.787], [6.241, 10.517, 8.38], [10.773, 5.199, 0.376], [1.304, 1.429, 3.531], [11.499, 6.928, 11.049], [4.512, 9.76, 12.958], [3.107, 9.856, 2.484], [11.654, 10.191, 12.147]], "Se": [[0.314, 5.267, 12.461], [8.333, 13.612, 8.494], [10.28, 10.345, 0.144], [12.289, 12.883, 1.966], [7.233, 6.033, 1.722], [9.708, 1.165, 5.19], [10.123, 5.125, 7.804], [3.271, 4.67, 10.88], [6.264, 2.477, 10.206], [4.208, 4.51, 4.379], [12.395, 11.103, 5.024], [6.811, 12.242, 11.608], [0.663, 12.119, 10.756], [10.659, 11.936, 6.344], [7.266, 3.709, 1.422], [13.568, 0.915, 5.147], [8.66, 8.381, 6.533], [8.175, 13.502, 4.122], [4.15, 12.889, 0.713], [12.086, 3.681, 3.287], [0.226, 11.835, 0.687], [3.312, 6.682, 4.441], [6.455, 10.307, 2.366], [5.1, 13.695, 2.72], [0.506, 12.459, 5.572], [8.826, 3.297, 4.658], [0.675, 6.226, 8.93], [5.214, 7.962, 4.981], [9.404, 8.542, 3.148], [6.627, 9.983, 12.31], [2.468, 9.851, 8.577], [11.008, 3.229, 11.381], [0.046, 2.105, 0.194], [8.825, 11.397, 4.969], [3.513, 3.764, 2.247], [3.285, 3.23, 12.744], [2.771, 3.222, 9.083], [12.138, 7.304, 6.162], [7.483, 7.189, 9.632], [3.551, 12.991, 4.348], [10.957, 8.471, 1.379], [8.82, 6.275, 3.445]], "Si": [[11.792, 5.181, 12.243], [11.946, 0.77, 0.418], [0.259, 2.891, 2.344], [7.883, 9.146, 8.537], [0.661, 9.975, 10.011], [4.763, 9.893, 3.83], [12.851, 11.944, 12.424], [9.938, 3.365, 13.377], [7.674, 3.434, 6.625], [4.15, 1.648, 10.003], [13.6, 8.021, 7.752], [6.373, 1.021, 8.462], [8.233, 6.425, 7.623], [7.595, 11.715, 9.528], [4.569, 10.685, 1.156], [13.64, 6.921, 10.972]]}}, "structure_relaxed_by_dft": {"cubic_cell_side_angstrom": 13.739, "positions_angstrom": {"S": [[12.696, 9.75, 8.802], [3.552, 1.548, 12.135], [9.943, 2.129, 0.705], [7.782, 4.324, 12.883], [11.666, 0.178, 12.078], [13.001, 4.73, 5.066], [6.561, 4.554, 6.904], [1.45, 9.552, 6.524], [1.181, 5.032, 2.058], [4.31, 11.287, 5.465], [1.043, 8.593, 11.416], [6.567, 1.024, 6.7], [9.272, 9.651, 9.916], [9.429, 2.691, 7.765], [13.385, 6.682, 4.626], [4.704, 13.421, 9.291], [6.196, 9.97, 8.934], [10.989, 5.516, 0.076], [1.205, 1.767, 3.501], [11.599, 7.102, 10.663], [4.848, 8.955, 13.336], [3.119, 9.297, 2.697], [11.728, 10.418, 12.035]], "Se": [[0.357, 5.123, 11.778], [8.462, 13.006, 9.162], [10.306, 10.359, 13.697], [11.988, 13.294, 1.878], [6.992, 6.557, 1.987], [9.756, 1.069, 4.181], [10.079, 4.809, 7.48], [3.689, 4.737, 10.353], [6.622, 2.358, 10.188], [3.619, 4.517, 4.62], [12.164, 11.586, 4.979], [7.154, 11.588, 12.183], [0.834, 12.154, 10.878], [10.405, 11.986, 6.581], [7.031, 4.369, 1.236], [0.019, 1.447, 5.384], [8.431, 7.867, 6.802], [8.641, 12.945, 3.481], [4.177, 12.196, 0.632], [11.875, 3.877, 3.333], [0.12, 12.346, 0.756], [3.093, 6.617, 5.432], [6.435, 10.001, 2.796], [4.723, 13.475, 2.554], [0.113, 12.913, 5.884], [8.22, 2.899, 4.274], [0.722, 6.511, 8.39], [5.109, 7.856, 5.562], [9.888, 8.846, 3.091], [7.014, 9.395, 13.035], [2.53, 9.986, 8.425], [10.662, 3.559, 11.06], [13.606, 2.502, 0.157], [8.502, 11.478, 5.415], [3.318, 4.542, 2.279], [3.883, 3.665, 12.601], [3.022, 2.951, 9.051], [12.016, 7.937, 5.881], [7.329, 6.503, 9.821], [3.24, 12.79, 4.186], [11.597, 9.097, 1.554], [9.026, 6.674, 3.235]], "Si": [[11.832, 5.354, 11.858], [11.795, 1.137, 0.255], [0.09, 3.193, 2.326], [7.786, 8.525, 8.887], [0.752, 10.084, 9.913], [4.626, 9.606, 4.171], [12.867, 12.184, 12.445], [9.842, 3.841, 13.15], [7.734, 2.797, 6.485], [4.49, 1.607, 10.208], [13.63, 8.397, 7.422], [6.61, 0.558, 8.794], [8.049, 5.824, 7.758], [7.676, 11.047, 10.038], [4.646, 10.099, 1.401], [13.732, 6.956, 10.506]]}}, "run_times": ["a learned potential's quench at 0.5 K/ps in LAMMPS, 4 melts to a run, 4 runs (400 atoms): 5,448 to 5,831 s each on 4 vCPUs (AMD EPYC).", "a learned potential's quench of 6 small cells in LAMMPS (79 atoms): 218 s on 4 vCPUs (AMD EPYC).", "r²SCAN-D3 relaxation, 6 runs (79 to 81 atoms): 152 to 1,314 s each on 16 vCPUs (AMD EPYC, Intel Xeon).", "r²SCAN-D3 single point, 6 runs (79 to 81 atoms): 7 to 18 s each on 16 vCPUs (AMD EPYC, Intel Xeon).", "HSE06 single point, 6 runs (79 to 81 atoms): 20 to 51 s each on 16 vCPUs (AMD EPYC, Intel Xeon)."]}